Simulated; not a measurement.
{"series": "Single impacts of Ar at 75 eV on Si(100), along the normal, aimed at point 1 of an evenly scattered sequence", "what_changes": "the surface's ending or coverage, and with it the atoms at the aim", "about": "These values are gathered from the members' own records, and the series may have further members that aren't given here. A pair of members is compared in the methods that have both. The methods disagree on it if two put it in opposite orders, each by more than any stated margin, and it's otherwise too close to tell if one is within that margin. Signs are counted likewise. A percentage is null where the mean size is within the margin. Agreement between methods doesn't show that they're right.", "quantities": [{"quantity": "the share of its energy that the projectile takes away, in %", "methods_and_checks": ["Each value is from one trajectory of a neutral atom into a slab at rest, by Born–Oppenheimer dynamics in VASP in the functional that is named. It hasn't been checked against measurements. The periodic cells are small, which can change what leaves and the damage. Such cells were tested against much larger ones with Ar, on a learned potential. Where either cell lost an atom off its top, both lost as many in about 70%. The counts of broken bonds differed by 28% of their mean. Bonds are judged by distance."], "members": [{"member": "Si(100)-(2×1), with one Br on each dimer atom", "note": "In r²SCAN: The Ar hasn't left by the end, when it's 1.3 Å above the host's top, with 0.1 eV of kinetic energy. Once relaxed it lies 2.3 Å above the host's top, 3.84 Å from the nearest Br. Knocked off the top: SiBr₂. Once relaxed, atoms of the slab that have moved by over 1 Å: 7 Si and 3 Br (the deepest began 8.0 Å beneath the host's top), of which 4 took a like atom's place. The furthest move is 7.35 Å. Bonds between its remaining atoms that are broken: 18 Si–Si and 2 Si–Br. New ones: 19 Si–Si and 3 Si–Br (2.24 to 2.77 Å). Its own record lists a doubt."}, {"member": "Si(100)-(2×1), with one Cl on each dimer atom", "note": "In r²SCAN: The Ar hasn't left by the end, when it's 3.2 Å beneath the host's top, with 0.1 eV of kinetic energy. Knocked out through the back: Si. The impact reaches the slab's back, so the slab wasn't relaxed. Its own record lists a doubt.", "r²SCAN": 0.0, "PBEsol": 0.0, "RPBE": 0.0}, {"member": "Si(100)-(2×1), with one F on each dimer atom", "note": "In r²SCAN: The Ar hasn't left by the end, when it's 3.5 Å beneath the host's top, with 0.1 eV of kinetic energy. Knocked out through the back: Si. The impact reaches the slab's back, so the slab wasn't relaxed. Its own record lists a doubt.", "r²SCAN": 0.0}, {"member": "bare Si(100), with buckled dimers (p(2×2))", "note": "In r²SCAN: The Ar is reflected, and keeps 2.28 eV (3.0% of its energy). Nothing else leaves within 579 fs. Once relaxed, atoms of the slab that have moved by over 1 Å: 23 Si (the deepest began 8.2 Å beneath the host's top), of which 8 took a like atom's place. The furthest move is 6.99 Å. Bonds between its remaining atoms that are broken: 29 Si–Si. New ones: 43 Si–Si (2.32 to 2.77 Å). Its own record lists a doubt.", "r²SCAN": 3.0}, {"member": "bare Si(100), with buckled dimers (p(2×2)), after adding 13.5 F per nm²", "note": "It's left out, since the projectile would have hit what had already been taken out of the cell. In r²SCAN: Knocked off the top: SiF₂. Knocked out through the back: F. Its own record lists a doubt."}]}, {"quantity": "the projectile's greatest depth beneath the top layer of Si atoms, in Å", "methods_and_checks": ["Each value is from one trajectory of a neutral atom into a slab at rest, by Born–Oppenheimer dynamics in VASP in the functional that is named. It hasn't been checked against measurements. That layer's height is the one above which the slab at rest has about one such atom per 30 Å²."], "members": [{"member": "Si(100)-(2×1), with one Br on each dimer atom", "note": "Its highest Si, which is bonded to 3 Si and 1 Br, lies 0.0 Å above that layer, and its highest atom of any kind 2.1 Å. Its own record lists a doubt.", "r²SCAN": 0.18}, {"member": "Si(100)-(2×1), with one Cl on each dimer atom", "note": "Its highest Si, which is bonded to 3 Si and 1 Cl, lies 0.0 Å above that layer, and its highest atom of any kind 1.9 Å. Its own record lists a doubt.", "r²SCAN": 3.92, "PBEsol": 4.25, "RPBE": 4.05}, {"member": "Si(100)-(2×1), with one F on each dimer atom", "note": "Its highest Si, which is bonded to 3 Si and 1 F, lies 0.0 Å above that layer, and its highest atom of any kind 1.5 Å. Its own record lists a doubt.", "r²SCAN": 4.73}, {"member": "bare Si(100), with buckled dimers (p(2×2))", "note": "Its highest Si, which is bonded to 3 Si, lies 0.0 Å above that layer, and its highest atom of any kind 0.0 Å. Its own record lists a doubt.", "r²SCAN": 4.99}, {"member": "bare Si(100), with buckled dimers (p(2×2)), after adding 13.5 F per nm²", "note": "Its highest Si, which is bonded to 2 Si and 2 F, lies 0.2 Å above that layer, and its highest atom of any kind 1.2 Å. Its own record lists a doubt.", "r²SCAN": 1.37}]}, {"quantity": "the greatest kinetic energy of any of the slab's atoms, in eV", "methods_and_checks": ["Each value is from one trajectory of a neutral atom into a slab at rest, by Born–Oppenheimer dynamics in VASP in the functional that is named. It hasn't been checked against measurements."], "members": [{"member": "Si(100)-(2×1), with one Br on each dimer atom", "note": "Its own record lists a doubt.", "r²SCAN": 27.82}, {"member": "Si(100)-(2×1), with one Cl on each dimer atom", "note": "Its own record lists a doubt.", "r²SCAN": 61.01, "PBEsol": 62.17, "RPBE": 60.81}, {"member": "Si(100)-(2×1), with one F on each dimer atom", "note": "Its own record lists a doubt.", "r²SCAN": 50.6}, {"member": "bare Si(100), with buckled dimers (p(2×2))", "note": "Its own record lists a doubt.", "r²SCAN": 20.29}, {"member": "bare Si(100), with buckled dimers (p(2×2)), after adding 13.5 F per nm²", "note": "Its own record lists a doubt.", "r²SCAN": 27.34}]}, {"quantity": "the potential energy at the step with the greatest force on the projectile, in eV", "methods_and_checks": ["Single points in VASP on structures from one r²SCAN trajectory for each member, counted from the slab at rest and the projectile far away. All the methods share those structures, and what an impact leaves is partly chance, so their agreement doesn't make a jump between members a trend. No such energy has been checked against a measurement."], "members": [{"member": "Si(100)-(2×1), with one Br on each dimer atom", "note": "Its own record lists a doubt.", "r²SCAN": 29.94, "r²SCAN+rVV10": 29.77, "PBEsol": 28.67, "RPBE": 30.13}, {"member": "Si(100)-(2×1), with one Cl on each dimer atom", "note": "Its own record lists a doubt.", "r²SCAN": 35.24, "r²SCAN+rVV10": 35.06, "PBEsol": 34.07, "RPBE": 35.81}, {"member": "Si(100)-(2×1), with one F on each dimer atom", "note": "Its own record lists a doubt.", "r²SCAN": 32.95, "r²SCAN+rVV10": 32.75, "PBEsol": 31.64, "RPBE": 33.5}, {"member": "bare Si(100), with buckled dimers (p(2×2))", "note": "Its own record lists a doubt.", "r²SCAN": 21.35, "r²SCAN+rVV10": 21.18, "PBEsol": 20.32, "RPBE": 21.83}, {"member": "bare Si(100), with buckled dimers (p(2×2)), after adding 13.5 F per nm²", "note": "Its own record lists a doubt.", "r²SCAN": 21.59, "r²SCAN+rVV10": 21.44, "PBEsol": 20.73, "RPBE": 21.92}], "agreement": {"margin": 0.2, "all methods": {"on_each_member's_sign": {"agree": 5, "disagree": 0}, "on_each_pair's_order": {"agree": 9, "disagree": 0, "too_close_to_tell": 1}}, "r²SCAN+rVV10 against r²SCAN": {"on_each_member's_sign": {"agree": 5, "disagree": 0}, "on_each_pair's_order": {"agree": 10, "disagree": 0}, "mean_difference": -0.174, "mean_absolute_difference_as_percent_of_the_mean_size": 0.6, "mean_absolute_difference_in_changes_between_members_as_percent_of_their_mean_size": 0.3}, "PBEsol against r²SCAN": {"on_each_member's_sign": {"agree": 5, "disagree": 0}, "on_each_pair's_order": {"agree": 10, "disagree": 0}, "mean_difference": -1.13, "mean_absolute_difference_as_percent_of_the_mean_size": 4.0, "mean_absolute_difference_in_changes_between_members_as_percent_of_their_mean_size": 2.9}, "RPBE against r²SCAN": {"on_each_member's_sign": {"agree": 5, "disagree": 0}, "on_each_pair's_order": {"agree": 9, "disagree": 0, "too_close_to_tell": 1}, "mean_difference": 0.424, "mean_absolute_difference_as_percent_of_the_mean_size": 1.5, "mean_absolute_difference_in_changes_between_members_as_percent_of_their_mean_size": 2.5}}}, {"quantity": "the lasting energy of the relaxed slab and of all that left it, in eV", "methods_and_checks": ["Single points in VASP on structures from one r²SCAN trajectory for each member, counted from the slab at rest and the projectile far away. All the methods share those structures, and what an impact leaves is partly chance, so their agreement doesn't make a jump between members a trend. No such energy has been checked against a measurement. The periodic cells are small, which can change what leaves and the damage. Such cells were tested against much larger ones with Ar, on a learned potential. Where either cell lost an atom off its top, both lost as many in about 70%. The counts of broken bonds differed by 28% of their mean. Bonds are judged by distance."], "members": [{"member": "Si(100)-(2×1), with one Br on each dimer atom", "note": "One k-point couples the damage to its periodic images, so each method's value includes +0.75 eV, by which a shifted 2×2 mesh changes r²SCAN's on the same structures. Its own record lists a doubt.", "r²SCAN": 15.97, "r²SCAN+rVV10": 16.18, "PBEsol": 14.09, "RPBE": 14.08}, {"member": "Si(100)-(2×1), with one Cl on each dimer atom", "note": "The impact reaches the slab's back, so the slab wasn't relaxed. Its own record lists a doubt."}, {"member": "Si(100)-(2×1), with one F on each dimer atom", "note": "The impact reaches the slab's back, so the slab wasn't relaxed. Its own record lists a doubt."}, {"member": "bare Si(100), with buckled dimers (p(2×2))", "note": "One k-point couples the damage to its periodic images, so each method's value includes +1.95 eV, by which a shifted 2×2 mesh changes r²SCAN's on the same structures. Its own record lists a doubt.", "r²SCAN": 12.78, "r²SCAN+rVV10": 12.64, "PBEsol": 9.69, "RPBE": 11.1}, {"member": "bare Si(100), with buckled dimers (p(2×2)), after adding 13.5 F per nm²", "note": "The impact reaches the slab's back, so the slab wasn't relaxed. Its own record lists a doubt."}], "agreement": {"margin": 0.3, "all methods": {"on_each_member's_sign": {"agree": 2, "disagree": 0}, "on_each_pair's_order": {"agree": 1, "disagree": 0}}, "r²SCAN+rVV10 against r²SCAN": {"on_each_member's_sign": {"agree": 2, "disagree": 0}, "on_each_pair's_order": {"agree": 1, "disagree": 0}, "mean_difference": 0.035, "mean_absolute_difference_as_percent_of_the_mean_size": 1.2, "mean_absolute_difference_in_changes_between_members_as_percent_of_their_mean_size": 11.0}, "PBEsol against r²SCAN": {"on_each_member's_sign": {"agree": 2, "disagree": 0}, "on_each_pair's_order": {"agree": 1, "disagree": 0}, "mean_difference": -2.49, "mean_absolute_difference_as_percent_of_the_mean_size": 17.3, "mean_absolute_difference_in_changes_between_members_as_percent_of_their_mean_size": 37.9}, "RPBE against r²SCAN": {"on_each_member's_sign": {"agree": 2, "disagree": 0}, "on_each_pair's_order": {"agree": 1, "disagree": 0}, "mean_difference": -1.79, "mean_absolute_difference_as_percent_of_the_mean_size": 12.4, "mean_absolute_difference_in_changes_between_members_as_percent_of_their_mean_size": 6.6}}}]}